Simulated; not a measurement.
{"material": "Fd-3m La₂Zr₂O₇(110) on Pnma GaO₂H(100)", "family": "junctions of semiconductors and insulators", "design": {"substrate": "GaO2H", "film": "La2Zr2O7", "fit": 1}, "method": "One abrupt interface between two stoichiometric slabs in vacuum, at 0 K, with the film strained to the substrate. Indices are on the axes of each space group's standard setting. Each crystal was relaxed beforehand in r²SCAN+rVV10 in VASP. The learned potential PET-MAD ranked its faces and endings, and with D3 chose the arrangement, and but for magnetic metals and some other magnets set the film's thinning and inner displacements and each slab's far face, which DFT holds as they are. r²SCAN+rVV10 in our DFT code (PAW, 480 eV, dipole correction) relaxed up to 6 Å on each side of the interface, and the same atoms of each slab alone, for up to three pairs of endings. The values are those of the pair with the highest work of separation less the cost of its two cuts, which is the potential's less what the bare slabs gain in DFT. Band edges are those of the unstrained bulk crystals in HSE06, plus any spin–orbit shift from r²SCAN in VASP, lined up by the atoms' potentials in each slab's middle, and followed to the interface along any field there.", "check_against_measurements": {"summary": "The valence offsets were compared with published measurements on 103 pairs, whatever face was measured, and the conduction offsets on 40, many of them derived from measured gaps. They were 0.91 and 0.93 eV off (root mean square). Half of the valence offsets were within 0.38 eV, but 19 missed by over 1 eV, and the worst by 3.9 eV. Sorted afterwards, those with a face that is said to be made neutral by a partly filled plane, or with a warning of a field, did no better than predicting no change, and those with a gap of over 6 eV were about 1.2 eV off. The work and the dipole are unchecked. About a fifth of the library was added after this comparison: most of its magnets, ordered alloys and semimetals, every crystal of over 24 atoms, and those with Pr, Nd or a noble gas.", "properties": {"valence offset": {"bar": "missed, with a mean error in a change of 0.92 eV, against a bar of 0.35 and 1.76 for predicting no change", "least_change_taken_as_resolved": "0.95 eV"}, "conduction offset": {"bar": "missed, with a mean error in a change of 0.70 eV, against a bar of 0.35 and 1.42 for predicting no change", "least_change_taken_as_resolved": "0.95 eV"}}}, "known_limit": "Our DFT code often warns that a k-mesh, which is shifted off Γ, lacks the crystal's symmetry. For 107 bulk crystals with that warning, the HSE06 gaps were within 0.1 eV of VASP's. Its effect on the slabs is untested.", "warnings": ["Nothing tests how far the two crystals would react in time, or whether this interface could be grown. Other faces, endings or oxygen contents can give very different values."], "caution": "Some of these results are doubtful; see the notes after them.", "substrate": {"formula": "GaO2H", "space_group": "Pnma", "lattice_lengths_A": [9.763, 2.968, 4.479], "face": "(100)", "cells_in_the_ending": 1, "outer_planes_before_relaxing": "O, H at 0.3 Å, Ga at 0.8 Å, O at 1.3 Å", "on_the_relaxed_bare_face": "each element's outermost atom lies at a depth of 0.0 Å for O, 0.1 Å for H and 1.0 Å for Ga", "hse06_gap_eV": 5.52, "r2scan_rvv10_gap_without_spin_orbit_coupling_eV": 4.35, "spin_orbit_coupling_included": true, "bare_ionisation_energy_eV": 8.73, "bare_electron_affinity_eV": 3.21}, "film": {"formula": "La2Zr2O7", "space_group": "Fd-3m", "lattice_lengths_A": [10.784, 10.784, 10.784], "face": "(110)", "cells_in_the_ending": 1, "outer_planes_before_relaxing": "O₂, LaZr at 0.3 Å, O₂ at 0.7 Å, La₂Zr₂O₆ at 2.2 Å (the cut goes through a plane of O₄, and leaves it partly filled, with O₂)", "on_the_relaxed_bare_face": "each element's outermost atom lies at a depth of 0.0 Å for O, 0.2 Å for La and 0.4 Å for Zr", "note": "The lattice lengths are the unstrained crystal's, and the bare levels the strained film's.", "hse06_gap_eV": 5.55, "r2scan_rvv10_gap_without_spin_orbit_coupling_eV": 4.49, "spin_orbit_coupling_included": true, "bare_ionisation_energy_eV": 6.64, "bare_electron_affinity_eV": 1.09}, "fit": "1 cell of La₂Zr₂O₇(110) on 6 of GaO₂H(100), with [1-10] along [021], in 79.8 Å² and 302 atoms; the film is strained by +1.7% and −4.7% in the plane and +1.4% along its normal", "values": {"valence_offset_eV": 1.13, "conduction_offset_eV": 1.16, "work_of_separation_J_per_m2": 0.71, "shortest_distance_across_A": 0.99, "interface_dipole_eV": -0.96, "alignment": "staggered (type II), with the lower conduction edge in GaO₂H and the higher valence edge in La₂Zr₂O₇"}, "standard_errors": {}, "definitions": {"valence_offset_eV": "The film's valence edge less the substrate's.", "conduction_offset_eV": "The film's conduction edge less the substrate's.", "work_of_separation_J_per_m2": "The energy to part the interface into two relaxed slabs, with the film still strained.", "shortest_distance_across_A": "The shortest distance between an atom of the substrate and one of the film.", "interface_dipole_eV": "How far joining raises the film's levels against the substrate's, from where a common vacuum level puts them."}, "search": ["the learned potential PET-MAD, with D3's dispersion, relaxed 32 placings, and has a work of separation of 0.75 J/m² for this one", "GaO₂H ends, before relaxing and in one cell of its face, in O, H at 0.3 Å, Ga at 0.8 Å, O at 1.3 Å", "La₂Zr₂O₇ ends, before relaxing and in one cell of its face, in O₂, LaZr at 0.3 Å, O₂ at 0.7 Å, La₂Zr₂O₆ at 2.2 Å (the cut goes through a plane of O₄, and leaves it partly filled, with O₂)"], "other_endings": [], "bonding": "shortest distance across 0.99 Å (O–H, the film's atom first); contacts within 1.17 times their covalent radii and 0.7 Å of both atoms' shortest: O–H 1.3 per nm² at 0.99 Å, O–Ga 1.3 per nm² at 2.04 Å, Zr–O 1.3 per nm² at 2.21 Å, La–O 3.8 per nm² at 2.50–2.99 Å", "structure": {"cell_A": [[5.936, 4.479, 0.0], [-5.936, 8.958, 0.0], [0.0, 0.0, 53.76]], "symbols": "O H Ga O O Ga H O O H Ga O O Ga H O O H Ga O O Ga H O O H Ga O O Ga H O O H Ga O O Ga H O O H Ga O O Ga H O O H Ga O O Ga H O O H Ga O O Ga H O O H Ga O O Ga H O O H Ga O O Ga H O O H Ga O O Ga H O O H Ga O O Ga H O O H Ga O O Ga H O O H Ga O O Ga H O O H Ga O O Ga H O O H Ga O O Ga H O O H Ga O O Ga H O O H Ga O O Ga H O O H Ga O O Ga H O O H Ga O O Ga H O O H Ga O O Ga H O O H Ga O O Ga H O O H Ga O O Ga H O O H Ga O O Ga H O O O La Zr O O La La Zr Zr O O O O O O O O O O La La Zr Zr O O O O La La Zr Zr O O O O O O O O O O La La Zr Zr O O O O La La Zr Zr O O O O O O O O O O La La Zr Zr O O O O La La Zr Zr O O O O O O O O O O La La Zr Zr O O O O La La Zr Zr O O O O O O O O La Zr O O", "substrate_atoms": 192, "positions_from_the_learned_potential_A": [[-2.23, 5.08, 6.95], [-2.22, 6.04, 7.12], [-0.74, 8.73, 7.95], [-2.23, 7.52, 8.33], [-0.74, 5.33, 9.5], [-2.23, 6.48, 9.95], [-0.74, 8.54, 10.48], [-0.74, 7.6, 10.8], [-2.23, 5.83, 11.91], [-2.23, 4.89, 12.25], [-0.74, 6.96, 12.76], [-2.23, 8.09, 13.25], [-0.74, 5.85, 14.35], [-2.23, 4.72, 14.84], [-0.74, 7.13, 15.34], [-0.74, 8.07, 15.69], [-2.23, 5.37, 16.79], [-2.23, 6.31, 17.14], [-0.74, 8.72, 17.64], [-2.23, 7.58, 18.13], [-0.74, 5.34, 19.23], [-2.23, 6.48, 19.72], [-0.74, 8.55, 20.23], [-0.74, 7.61, 20.57], [-2.21, 5.83, 21.68], [-2.21, 4.89, 22.01], [-0.71, 6.98, 22.58], [-2.23, 8.08, 22.95], [-0.73, 5.87, 24.14], [-2.19, 4.73, 24.59], [-1.52, 7.25, 26.45], [-0.92, 8.63, 25.72], [-2.23, 9.56, 6.95], [-2.22, 10.52, 7.12], [5.19, 4.25, 7.95], [3.71, 3.04, 8.33], [-0.74, 9.81, 9.5], [-2.23, 10.96, 9.95], [5.19, 4.06, 10.48], [-0.74, 12.07, 10.8], [-2.23, 10.31, 11.91], [-2.23, 9.36, 12.25], [-0.74, 11.44, 12.76], [3.71, 3.61, 13.25], [-0.74, 10.33, 14.35], [-2.23, 9.2, 14.84], [-0.74, 11.6, 15.34], [-0.74, 12.55, 15.69], [-2.23, 9.85, 16.79], [-2.23, 10.79, 17.14], [5.19, 4.24, 17.64], [3.71, 3.1, 18.13], [-0.74, 9.82, 19.23], [-2.23, 10.96, 19.72], [5.19, 4.07, 20.23], [-0.74, 12.09, 20.57], [-2.24, 10.31, 21.66], [-2.23, 9.35, 21.95], [-0.74, 11.44, 22.46], [3.69, 3.61, 22.95], [-0.75, 10.45, 24.09], [-2.19, 9.17, 24.44], [-0.76, 11.78, 24.9], [-0.78, 12.67, 25.39], [0.74, 0.6, 6.95], [0.74, 1.56, 7.12], [2.23, 4.25, 7.95], [0.74, 3.04, 8.33], [-3.71, 9.81, 9.5], [0.74, 2.0, 9.95], [2.23, 4.06, 10.48], [2.23, 3.12, 10.8], [0.74, 1.35, 11.91], [-5.19, 9.36, 12.25], [2.23, 2.48, 12.76], [0.74, 3.61, 13.25], [-3.71, 10.33, 14.35], [-5.19, 9.2, 14.84], [2.23, 2.65, 15.34], [2.23, 3.59, 15.69], [0.74, 0.89, 16.79], [0.74, 1.83, 17.14], [2.23, 4.24, 17.64], [0.74, 3.1, 18.13], [-3.71, 9.82, 19.23], [0.74, 2.0, 19.72], [2.23, 4.07, 20.23], [2.23, 3.13, 20.57], [0.74, 1.36, 21.69], [-5.18, 9.36, 21.97], [2.22, 2.47, 22.51], [0.74, 3.6, 23.01], [-3.7, 10.35, 24.18], [-5.23, 9.17, 24.44], [2.2, 2.87, 25.26], [2.23, 3.81, 25.52], [0.74, 5.08, 6.95], [0.74, 6.04, 7.12], [2.23, 8.73, 7.95], [0.74, 7.52, 8.33], [2.22, 5.33, 9.5], [0.74, 6.48, 9.95], [2.23, 8.54, 10.48], [2.23, 7.6, 10.8], [0.74, 5.83, 11.91], [0.74, 4.89, 12.25], [2.23, 6.96, 12.76], [0.74, 8.09, 13.25], [2.23, 5.85, 14.35], [0.74, 4.72, 14.84], [2.23, 7.13, 15.34], [2.23, 8.07, 15.69], [0.74, 5.37, 16.79], [0.74, 6.31, 17.14], [2.23, 8.72, 17.64], [0.74, 7.58, 18.13], [2.23, 5.34, 19.23], [0.74, 6.48, 19.72], [2.23, 8.55, 20.23], [2.23, 7.61, 20.57], [0.76, 5.87, 21.71], [0.75, 4.92, 22.03], [2.2, 7.02, 22.56], [0.74, 8.14, 23.15], [2.23, 5.91, 24.19], [0.73, 4.71, 24.55], [2.28, 7.29, 25.24], [2.29, 8.2, 25.65], [0.74, 9.56, 6.95], [0.74, 10.52, 7.12], [-3.71, 8.73, 7.95], [0.74, 12.0, 8.33], [2.22, 9.81, 9.5], [0.74, 10.96, 9.95], [-3.71, 8.54, 10.48], [-3.71, 7.6, 10.8], [0.74, 10.31, 11.91], [0.74, 9.36, 12.25], [-3.71, 6.96, 12.76], [-5.19, 8.09, 13.25], [-3.71, 5.85, 14.35], [0.74, 9.2, 14.84], [-3.71, 7.13, 15.34], [-3.71, 8.07, 15.69], [0.74, 9.85, 16.79], [0.74, 10.79, 17.14], [-3.71, 8.72, 17.64], [0.74, 12.06, 18.13], [2.23, 9.82, 19.23], [0.74, 10.96, 19.72], [-3.71, 8.55, 20.23], [-3.71, 7.61, 20.57], [0.75, 10.28, 21.68], [0.73, 9.37, 22.11], [-3.7, 6.9, 22.48], [-5.18, 8.09, 22.92], [-3.68, 5.88, 24.17], [0.73, 9.29, 24.85], [-3.75, 7.18, 24.93], [-3.79, 8.13, 25.34], [3.71, 5.08, 6.95], [3.71, 6.04, 7.12], [-0.74, 4.25, 7.95], [3.71, 7.52, 8.33], [5.19, 5.33, 9.5], [3.71, 6.48, 9.95], [-0.74, 4.06, 10.48], [-0.74, 3.12, 10.8], [3.71, 5.83, 11.91], [3.71, 4.89, 12.25], [-0.74, 2.48, 12.76], [-2.23, 3.61, 13.25], [-0.74, 1.37, 14.35], [3.71, 4.72, 14.84], [-0.74, 2.65, 15.34], [-0.74, 3.59, 15.69], [3.71, 5.37, 16.79], [3.71, 6.31, 17.14], [-0.74, 4.24, 17.64], [3.71, 7.58, 18.13], [5.19, 5.34, 19.23], [3.71, 6.48, 19.72], [-0.74, 4.07, 20.23], [-0.74, 3.13, 20.57], [3.7, 5.86, 21.69], [3.69, 4.91, 21.99], [-0.76, 2.49, 22.53], [-2.23, 3.62, 23.04], [-0.75, 1.42, 24.17], [3.69, 4.69, 24.5], [-0.74, 2.92, 25.43], [-0.73, 3.88, 25.6], [-1.97, 7.64, 46.8], [1.25, 10.07, 46.81], [-1.27, 10.06, 46.58], [-3.97, 7.51, 46.44], [-0.08, 12.41, 46.23], [-3.66, 9.61, 46.11], [1.86, 8.77, 44.88], [-1.07, 6.6, 44.71], [4.88, 4.29, 44.66], [1.77, 1.94, 44.6], [-0.54, 9.08, 44.72], [-1.87, 4.48, 44.64], [-0.21, 1.68, 44.8], [3.43, 2.96, 45.17], [-3.61, 6.92, 44.61], [1.29, 6.42, 44.68], [-0.21, 12.26, 43.15], [3.86, 5.26, 43.1], [1.33, 3.4, 43.13], [-3.61, 9.73, 43.07], [-1.17, 3.23, 42.87], [-1.04, 9.79, 42.63], [-4.1, 7.64, 42.7], [1.82, 5.5, 42.87], [-2.09, 7.53, 42.43], [-0.16, 5.66, 42.41], [2.29, 7.47, 42.35], [1.36, 10.16, 42.35], [1.83, 2.09, 40.83], [4.8, 4.33, 40.83], [-1.13, 6.57, 40.83], [1.83, 8.81, 40.83], [-0.45, 2.09, 40.83], [-1.82, 11.05, 40.83], [-0.17, 8.42, 40.83], [-2.1, 4.71, 40.83], [2.29, 4.74, 40.83], [-4.56, 8.4, 40.83], [-0.18, 5.64, 39.21], [-2.09, 7.49, 39.22], [1.37, 10.12, 39.23], [2.3, 7.49, 39.23], [-1.13, 9.93, 38.9], [-1.13, 3.21, 38.9], [1.83, 5.45, 38.9], [-4.1, 7.69, 38.9], [3.85, 5.26, 38.58], [-0.18, 12.35, 38.58], [-3.64, 9.73, 38.56], [1.37, 3.41, 38.56], [1.83, 8.81, 36.97], [-1.13, 6.57, 36.97], [4.8, 4.33, 36.97], [1.83, 2.09, 36.96], [-0.45, 8.81, 36.97], [-1.82, 4.33, 36.97], [-0.17, 1.7, 36.96], [-2.1, 11.43, 36.97], [-3.65, 6.98, 36.97], [1.38, 6.16, 36.97], [-0.18, 12.35, 35.35], [3.84, 5.26, 35.35], [1.37, 3.4, 35.37], [-3.64, 9.73, 35.37], [-1.13, 3.21, 35.03], [-1.13, 9.93, 35.03], [-4.1, 7.69, 35.03], [1.83, 5.45, 35.03], [-2.09, 7.5, 34.72], [-0.18, 5.63, 34.72], [2.3, 7.49, 34.7], [1.37, 10.12, 34.7], [1.83, 2.09, 33.1], [4.8, 4.33, 33.1], [-1.13, 6.57, 33.1], [1.83, 8.81, 33.1], [-0.45, 2.09, 33.1], [-1.82, 11.05, 33.1], [-0.17, 8.42, 33.1], [-2.1, 4.71, 33.1], [2.29, 4.74, 33.1], [-4.56, 8.4, 33.1], [-0.19, 5.64, 31.5], [-2.08, 7.54, 31.5], [1.35, 10.26, 31.72], [2.25, 7.41, 31.69], [-0.94, 9.78, 31.2], [-1.27, 3.27, 31.09], [1.8, 5.5, 31.07], [-4.09, 7.65, 31.18], [3.86, 5.35, 30.93], [-0.26, 12.3, 30.85], [-3.58, 9.77, 30.83], [1.31, 3.4, 30.82], [1.92, 8.53, 28.28], [-1.11, 6.54, 29.32], [4.82, 4.4, 29.39], [1.76, 2.0, 29.34], [-0.38, 9.02, 29.05], [-2.08, 4.42, 29.31], [-0.21, 1.73, 29.12], [3.35, 3.15, 28.76], [-3.61, 6.94, 29.3], [1.32, 6.36, 29.22], [0.02, 12.43, 28.03], [-3.47, 9.61, 27.86], [-1.23, 10.51, 27.32], [-4.0, 7.63, 27.46], [-2.06, 6.74, 27.12], [1.06, 10.31, 26.71]], "relaxed_positions_A": [[-2.23, 5.08, 6.95], [-2.22, 6.04, 7.12], [-0.74, 8.73, 7.95], [-2.23, 7.52, 8.33], [-0.74, 5.33, 9.5], [-2.23, 6.48, 9.95], [-0.74, 8.54, 10.48], [-0.74, 7.6, 10.8], [-2.23, 5.83, 11.91], [-2.23, 4.89, 12.25], [-0.74, 6.96, 12.76], [-2.23, 8.09, 13.25], [-0.74, 5.85, 14.35], [-2.23, 4.72, 14.84], [-0.74, 7.13, 15.34], [-0.74, 8.07, 15.69], [-2.23, 5.37, 16.79], [-2.23, 6.31, 17.14], [-0.74, 8.72, 17.64], [-2.23, 7.58, 18.13], [-0.74, 5.34, 19.23], [-2.23, 6.48, 19.72], [-0.74, 8.55, 20.23], [-0.74, 7.61, 20.57], [-2.22, 5.83, 21.66], [-2.22, 4.89, 22.0], [-0.7, 6.99, 22.59], [-2.23, 8.08, 22.94], [-0.73, 5.86, 24.12], [-2.19, 4.72, 24.61], [-1.54, 7.21, 26.45], [-0.92, 8.61, 25.7], [-2.23, 9.56, 6.95], [-2.22, 10.52, 7.12], [5.19, 4.25, 7.95], [3.71, 3.04, 8.33], [-0.74, 9.81, 9.5], [-2.23, 10.96, 9.95], [5.19, 4.06, 10.48], [-0.74, 12.07, 10.8], [-2.23, 10.31, 11.91], [-2.23, 9.36, 12.25], [-0.74, 11.44, 12.76], [3.71, 3.61, 13.25], [-0.74, 10.33, 14.35], [-2.23, 9.2, 14.84], [-0.74, 11.6, 15.34], [-0.74, 12.55, 15.69], [-2.23, 9.85, 16.79], [-2.23, 10.79, 17.14], [5.19, 4.24, 17.64], [3.71, 3.1, 18.13], [-0.74, 9.82, 19.23], [-2.23, 10.96, 19.72], [5.19, 4.07, 20.23], [-0.74, 12.09, 20.57], [-2.24, 10.31, 21.65], [-2.23, 9.35, 21.94], [-0.73, 11.43, 22.47], [3.69, 3.61, 22.94], [-0.75, 10.45, 24.08], [-2.19, 9.16, 24.45], [-0.76, 11.78, 24.91], [-0.79, 12.67, 25.38], [0.74, 0.6, 6.95], [0.74, 1.56, 7.12], [2.23, 4.25, 7.95], [0.74, 3.04, 8.33], [-3.71, 9.81, 9.5], [0.74, 2.0, 9.95], [2.23, 4.06, 10.48], [2.23, 3.12, 10.8], [0.74, 1.35, 11.91], [-5.19, 9.36, 12.25], [2.23, 2.48, 12.76], [0.74, 3.61, 13.25], [-3.71, 10.33, 14.35], [-5.19, 9.2, 14.84], [2.23, 2.65, 15.34], [2.23, 3.59, 15.69], [0.74, 0.89, 16.79], [0.74, 1.83, 17.14], [2.23, 4.24, 17.64], [0.74, 3.1, 18.13], [-3.71, 9.82, 19.23], [0.74, 2.0, 19.72], [2.23, 4.07, 20.23], [2.23, 3.13, 20.57], [0.74, 1.36, 21.67], [-5.18, 9.36, 21.96], [2.22, 2.46, 22.53], [0.74, 3.59, 23.01], [-3.71, 10.34, 24.17], [-5.23, 9.16, 24.45], [2.2, 2.86, 25.29], [2.23, 3.81, 25.51], [0.74, 5.08, 6.95], [0.74, 6.04, 7.12], [2.23, 8.73, 7.95], [0.74, 7.52, 8.33], [2.22, 5.33, 9.5], [0.74, 6.48, 9.95], [2.23, 8.54, 10.48], [2.23, 7.6, 10.8], [0.74, 5.83, 11.91], [0.74, 4.89, 12.25], [2.23, 6.96, 12.76], [0.74, 8.09, 13.25], [2.23, 5.85, 14.35], [0.74, 4.72, 14.84], [2.23, 7.13, 15.34], [2.23, 8.07, 15.69], [0.74, 5.37, 16.79], [0.74, 6.31, 17.14], [2.23, 8.72, 17.64], [0.74, 7.58, 18.13], [2.23, 5.34, 19.23], [0.74, 6.48, 19.72], [2.23, 8.55, 20.23], [2.23, 7.61, 20.57], [0.76, 5.87, 21.69], [0.75, 4.93, 22.01], [2.2, 7.02, 22.58], [0.74, 8.15, 23.14], [2.23, 5.9, 24.17], [0.73, 4.7, 24.56], [2.29, 7.3, 25.23], [2.3, 8.2, 25.64], [0.74, 9.56, 6.95], [0.74, 10.52, 7.12], [-3.71, 8.73, 7.95], [0.74, 12.0, 8.33], [2.22, 9.81, 9.5], [0.74, 10.96, 9.95], [-3.71, 8.54, 10.48], [-3.71, 7.6, 10.8], [0.74, 10.31, 11.91], [0.74, 9.36, 12.25], [-3.71, 6.96, 12.76], [-5.19, 8.09, 13.25], [-3.71, 5.85, 14.35], [0.74, 9.2, 14.84], [-3.71, 7.13, 15.34], [-3.71, 8.07, 15.69], [0.74, 9.85, 16.79], [0.74, 10.79, 17.14], [-3.71, 8.72, 17.64], [0.74, 12.06, 18.13], [2.23, 9.82, 19.23], [0.74, 10.96, 19.72], [-3.71, 8.55, 20.23], [-3.71, 7.61, 20.57], [0.75, 10.28, 21.68], [0.74, 9.36, 22.11], [-3.7, 6.9, 22.49], [-5.18, 8.09, 22.91], [-3.68, 5.88, 24.15], [0.73, 9.31, 24.9], [-3.76, 7.19, 24.94], [-3.8, 8.13, 25.34], [3.71, 5.08, 6.95], [3.71, 6.04, 7.12], [-0.74, 4.25, 7.95], [3.71, 7.52, 8.33], [5.19, 5.33, 9.5], [3.71, 6.48, 9.95], [-0.74, 4.06, 10.48], [-0.74, 3.12, 10.8], [3.71, 5.83, 11.91], [3.71, 4.89, 12.25], [-0.74, 2.48, 12.76], [-2.23, 3.61, 13.25], [-0.74, 1.37, 14.35], [3.71, 4.72, 14.84], [-0.74, 2.65, 15.34], [-0.74, 3.59, 15.69], [3.71, 5.37, 16.79], [3.71, 6.31, 17.14], [-0.74, 4.24, 17.64], [3.71, 7.58, 18.13], [5.19, 5.34, 19.23], [3.71, 6.48, 19.72], [-0.74, 4.07, 20.23], [-0.74, 3.13, 20.57], [3.7, 5.86, 21.68], [3.69, 4.91, 21.98], [-0.76, 2.49, 22.54], [-2.22, 3.62, 23.04], [-0.75, 1.41, 24.16], [3.69, 4.68, 24.49], [-0.73, 2.91, 25.46], [-0.72, 3.87, 25.6], [-1.98, 7.61, 46.82], [1.24, 10.05, 46.83], [-1.28, 10.04, 46.6], [-3.98, 7.49, 46.46], [-0.09, 12.39, 46.25], [-3.67, 9.59, 46.12], [1.85, 8.74, 44.9], [-1.08, 6.58, 44.72], [4.87, 4.27, 44.68], [1.76, 1.91, 44.62], [-0.55, 9.05, 44.74], [-1.88, 4.46, 44.66], [-0.22, 1.66, 44.81], [3.42, 2.94, 45.19], [-3.62, 6.9, 44.63], [1.28, 6.39, 44.7], [-0.22, 12.24, 43.17], [3.85, 5.24, 43.12], [1.32, 3.38, 43.15], [-3.62, 9.71, 43.09], [-1.18, 3.21, 42.88], [-1.05, 9.77, 42.65], [-4.1, 7.62, 42.72], [1.81, 5.48, 42.89], [-2.1, 7.51, 42.45], [-0.17, 5.64, 42.43], [2.28, 7.45, 42.37], [1.35, 10.14, 42.36], [1.82, 2.07, 40.85], [4.79, 4.31, 40.85], [-1.14, 6.54, 40.85], [1.83, 8.78, 40.85], [-0.45, 2.06, 40.85], [-1.83, 11.03, 40.85], [-0.18, 8.4, 40.85], [-2.1, 4.69, 40.85], [2.28, 4.71, 40.85], [-4.57, 8.38, 40.85], [-0.19, 5.61, 39.23], [-2.1, 7.47, 39.24], [1.36, 10.1, 39.25], [2.29, 7.47, 39.25], [-1.14, 9.91, 38.92], [-1.14, 3.19, 38.92], [1.83, 5.42, 38.92], [-4.11, 7.67, 38.92], [3.84, 5.24, 38.6], [-0.19, 12.33, 38.6], [-3.65, 9.71, 38.58], [1.36, 3.38, 38.58], [1.82, 8.79, 36.98], [-1.14, 6.55, 36.98], [4.79, 4.3, 36.98], [1.83, 2.07, 36.98], [-0.45, 8.78, 36.98], [-1.83, 4.31, 36.99], [-0.18, 1.68, 36.98], [-2.1, 11.41, 36.99], [-3.65, 6.95, 36.98], [1.37, 6.14, 36.98], [-0.19, 12.33, 35.37], [3.83, 5.23, 35.37], [1.36, 3.38, 35.39], [-3.65, 9.71, 35.38], [-1.14, 3.19, 35.05], [-1.14, 9.9, 35.05], [-4.11, 7.66, 35.05], [1.82, 5.43, 35.05], [-2.1, 7.48, 34.73], [-0.19, 5.61, 34.74], [2.29, 7.47, 34.72], [1.36, 10.1, 34.72], [1.82, 2.07, 33.12], [4.79, 4.31, 33.12], [-1.14, 6.54, 33.12], [1.83, 8.78, 33.12], [-0.45, 2.06, 33.12], [-1.83, 11.03, 33.12], [-0.18, 8.4, 33.12], [-2.1, 4.69, 33.12], [2.28, 4.71, 33.12], [-4.57, 8.38, 33.12], [-0.2, 5.61, 31.5], [-2.09, 7.51, 31.49], [1.34, 10.23, 31.72], [2.24, 7.39, 31.68], [-0.97, 9.76, 31.24], [-1.27, 3.25, 31.13], [1.8, 5.48, 31.11], [-4.11, 7.63, 31.21], [3.86, 5.33, 30.93], [-0.27, 12.27, 30.85], [-3.59, 9.74, 30.82], [1.3, 3.37, 30.82], [1.91, 8.53, 28.38], [-1.11, 6.51, 29.33], [4.81, 4.38, 29.4], [1.75, 1.99, 29.35], [-0.4, 9.0, 29.06], [-2.06, 4.39, 29.32], [-0.21, 1.69, 29.09], [3.35, 3.12, 28.76], [-3.63, 6.88, 29.3], [1.31, 6.35, 29.23], [0.02, 12.39, 28.03], [-3.49, 9.58, 27.84], [-1.24, 10.46, 27.36], [-4.01, 7.6, 27.48], [-2.08, 6.68, 27.09], [1.05, 10.29, 26.67]], "largest_force_eV_per_A": 0.156}, "notes_on_the_results": {"warnings": ["La₂Zr₂O₇'s bare levels, and so the dipole, are those of its partly filled plane, and may be far from a real surface's. So may the line-up, where the crystals hardly bond.", "The joined cell has rearranged, moving an atom of H in GaO₂H by 1.6 Å, and another search could end elsewhere.", "The crystals have begun to react or mix, and the values include that. These atoms have lost at least half of their shortest bonds to their own crystal, and are bonded to the other: 1 H of GaO₂H (from O to O) and 1 O of GaO₂H (from H to La)."]}, "run_times": ["structure search with the learned potential PET-MAD and D3 (302 atoms): 1,307 s on 16 vCPUs (AMD EPYC).", "r²SCAN+rVV10 potentials and edges of a bulk crystal in our DFT code, 2 runs (16 to 22 atoms): 7 to 9 s each on 16 vCPUs (AMD EPYC, Intel Xeon).", "HSE06 band edges of a bulk crystal in our DFT code (16 atoms): 7 s on 16 vCPUs (AMD EPYC).", "HSE06 band edges of a bulk crystal in our DFT code (22 atoms): 13 s on 60 vCPUs (AMD EPYC).", "r²SCAN+rVV10 relaxation of a slab in our DFT code, 3 runs (110 to 302 atoms): 96 to 1,735 s each on 16 vCPUs (Intel Xeon).", "r²SCAN+rVV10 single point of a slab in our DFT code, 3 runs (110 to 302 atoms): 125 to 375 s each on 16 vCPUs (AMD EPYC, Intel Xeon)."]}